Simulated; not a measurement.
{"material": "P6₃/mmc La(0001) on I4₁/amd HfSiO₄(101)", "family": "metals on semiconductors and insulators", "design": {"substrate": "HfSiO4", "film": "La", "fit": 1}, "method": "One abrupt interface between two stoichiometric slabs in vacuum, at 0 K, with the film strained to the substrate. Indices are on the axes of each space group's standard setting. Each crystal was relaxed beforehand in r²SCAN+rVV10 in VASP. The learned potential PET-MAD ranked its faces and endings, and with D3 chose the arrangement, and but for magnetic metals and some other magnets set the film's thinning and inner displacements and each slab's far face, which DFT holds as they are. r²SCAN+rVV10 in our DFT code (PAW, 480 eV, dipole correction) relaxed up to 6 Å on each side of the interface, and the same atoms of each slab alone, for up to three pairs of endings. The values are those of the pair with the highest work of separation less the cost of its two cuts, which is the potential's less what the bare slabs gain in DFT. Band edges are those of the unstrained bulk crystals in HSE06, plus any spin–orbit shift from r²SCAN in VASP, lined up by the atoms' potentials in each slab's middle, and followed to the interface along any field there.", "check_against_measurements": {"summary": "The barriers were compared with published measurements on 249 pairs, whatever face was measured and with a pair's two barriers related by its measured gap, and were 0.45 eV off for electrons and 0.53 for holes (root mean square), with the largest misses on wide gaps. Their differences between two substrates under one metal beat predicting none, though for electrons only narrowly without the gaps of over 5 eV, but those between two metals on one substrate didn't: they were 0.44 eV off against 0.38, though 70% of those measured at 0.2 eV or more had the right sign. The works were compared with those of 62 pairs, mostly from liquid drops on ceramics or glass and then raised by 28% (the median by which the solid metals' calculated surface energies exceed their liquids' measured surface tensions), and were 0.76 J/m² too high on average, most of all on nitrides, SiC and diamond, and their differences were worse than predicting none (1.04 against 0.54 J/m²). The dipole is unchecked. Where two metals' barriers were calculated to differ by 0.65 eV or more, the measured difference was typically a third of that, so a ranking of metals is the calculation's, and may not hold in real contacts. The 25 electron barriers that were calculated at 0.6 eV or less, with 1.5 eV or more for holes, were 0.5 eV too low on average. About a fifth of the library was added after this comparison: most of its magnets, ordered alloys and semimetals, every crystal of over 24 atoms, and those with Pr, Nd or a noble gas. Eleven electron barriers with those metals, seven of them Cr's, were then 0.77 eV off, or 0.43 without Cr on BN, which was 2.2 eV too low. Three more were stopped unfinished.", "properties": {"electron barrier": {"bar": "missed, with an error in a change of substrate of 0.63 eV, against a bar of 0.40 and 1.31 for predicting no change", "least_change_taken_as_resolved": "0.65 eV"}, "hole barrier": {"bar": "missed, with an error in a change of substrate of 0.80 eV, against a bar of 0.40 and 1.71 for predicting no change", "least_change_taken_as_resolved": "0.8 eV"}}, "failed": {"a barrier's change between two metals on one substrate": "an error of 0.44 eV, against a bar of 0.40 and 0.38 for predicting no change", "work of separation": "an error in a change of 1.04 J/m², against a bar of 0.45 and 0.54 for predicting no change"}}, "known_limit": "Against measurements of liquid metals on crystals with a gap, this method's works of separation did worse than predicting no change. They are those of ideal, clean faces, and can be many times the measured ones, above all on diamond, SiC and nitrides.", "warnings": ["Nothing tests how far the two crystals would react in time, or whether this interface could be grown. Other faces, endings or oxygen contents can give very different values."], "caution": "Some of these results are doubtful; see the notes after them.", "substrate": {"formula": "HfSiO4", "space_group": "I4_1/amd", "lattice_lengths_A": [6.557, 6.557, 5.963], "face": "(101)", "cells_in_the_ending": 1, "outer_planes_before_relaxing": "Hf, O₃ at 0.4 Å, SiO at 1.1 Å, SiO at 2.2 Å", "on_the_relaxed_bare_face": "each element's outermost atom lies at a depth of 0.0 Å for O, 0.2 Å for Hf and 0.8 Å for Si", "hse06_gap_eV": 7.29, "r2scan_rvv10_gap_without_spin_orbit_coupling_eV": 6.06, "spin_orbit_coupling_included": true, "bare_ionisation_energy_eV": 7.26, "bare_electron_affinity_eV": -0.03}, "film": {"formula": "La", "space_group": "P6_3/mmc", "lattice_lengths_A": [3.75, 3.75, 11.956], "face": "(0001)", "cells_in_the_ending": 1, "outer_planes_before_relaxing": "La, La at 3.0 Å", "note": "The lattice lengths are the unstrained crystal's, and the bare levels the strained film's.", "bare_work_function_eV": 3.36}, "fit": "7 cells of La(0001) on 3 of HfSiO₄(101), with [1-100] along [010], in 87.2 Å² and 208 atoms; the film is strained by +1.3% and +0.9% in the plane and −1.2% along its normal", "values": {"electron_barrier_eV": 2.31, "hole_barrier_eV": 4.98, "work_of_separation_J_per_m2": 1.74, "shortest_distance_across_A": 2.36, "interface_dipole_eV": 1.07}, "standard_errors": {}, "definitions": {"electron_barrier_eV": "The substrate's conduction edge less the Fermi level.", "hole_barrier_eV": "The Fermi level less the substrate's valence edge.", "work_of_separation_J_per_m2": "The energy to part the interface into two relaxed slabs, with the film still strained.", "shortest_distance_across_A": "The shortest distance between an atom of the substrate and one of the film.", "interface_dipole_eV": "How far joining raises the film's levels against the substrate's, from where a common vacuum level puts them."}, "search": ["the learned potential PET-MAD, with D3's dispersion, relaxed 32 placings, and has a work of separation of 1.91 J/m² for this one", "HfSiO₄ ends, before relaxing and in one cell of its face, in Hf, O₃ at 0.4 Å, SiO at 1.1 Å, SiO at 2.2 Å", "La ends, before relaxing and in one cell of its face, in La, La at 3.0 Å"], "other_endings": [], "bonding": "shortest distance across 2.36 Å (La–O, the film's atom first); contacts within 1.17 times their covalent radii and 0.7 Å of both atoms' shortest: La–O 16.1 per nm² at 2.36–2.99 Å, La–Si 2.3 per nm² at 3.12–3.37 Å, La–Hf 4.6 per nm² at 3.20–3.40 Å", "structure": {"cell_A": [[-3.9, 5.271, 0.0], [-8.737, -10.542, 0.0], [0.0, 0.0, 44.8]], "symbols": "Hf O O O O Si Si O O O O Hf Hf O O O O Si Si O O O O Hf Hf O O O O Si Si O O O O Hf Hf O O O O Si Si O O O O Hf Hf O O O O Si Si O O O O Hf Hf O O O O Si Si O O O O Hf Hf O O O O Si Si O O O O Hf Hf O O O O Si Si O O O O Hf Hf O O O O Si Si O O O O Hf Hf O O O O Si Si O O O O Hf Hf O O O O Si Si O O O O Hf Hf O O O O Si Si O O O O Hf Hf O O O O Si Si O O O O Hf Hf O O O O Si Si O O O O Hf Hf O O O O Si Si O O O O Hf La La La La La La La La La La La La La La La La La La La La La La La La La La La La", "substrate_atoms": 180, "positions_from_the_learned_potential_A": [[-2.62, -1.94, 6.92], [-3.99, -0.5, 6.75], [-5.54, 1.6, 6.76], [-4.25, -3.15, 7.21], [-1.06, -0.79, 7.57], [-6.85, -5.07, 7.5], [-4.17, -3.08, 8.79], [-2.84, -2.1, 8.94], [-6.72, -4.97, 9.17], [-5.44, -2.5, 9.6], [-3.99, -4.47, 9.6], [-1.31, -0.97, 9.89], [-5.74, -4.24, 10.96], [-5.55, 2.54, 11.31], [-3.1, -0.78, 11.31], [-0.35, -0.26, 11.58], [-4.27, -3.16, 12.07], [-2.96, -2.19, 12.09], [-0.21, -0.15, 13.19], [-6.03, -4.46, 13.21], [-2.82, -2.09, 13.7], [-7.02, 0.39, 13.99], [-5.58, -1.56, 13.99], [-4.58, -3.38, 14.29], [-1.82, -1.35, 15.39], [-4.88, -5.12, 15.7], [-6.33, -3.17, 15.7], [-3.57, -2.64, 15.99], [-0.37, -0.27, 16.48], [-6.19, -4.58, 16.5], [-3.43, -2.54, 17.6], [-2.13, -1.57, 17.62], [-6.05, -4.47, 18.11], [-4.74, -1.99, 18.4], [-3.29, -3.94, 18.4], [-0.68, -0.5, 18.7], [-5.04, -3.73, 19.81], [-4.88, 3.03, 20.11], [-2.43, -0.29, 20.11], [-6.8, -5.03, 20.4], [-3.59, -2.66, 20.89], [-2.29, -1.69, 20.91], [-6.66, -4.92, 22.01], [-5.35, -3.96, 22.03], [-2.16, -1.6, 22.53], [-6.35, 0.89, 22.82], [-4.92, -1.06, 22.82], [-3.91, -2.89, 23.09], [-1.17, -0.83, 24.18], [-4.17, -4.63, 24.59], [-5.64, -2.68, 24.59], [-2.94, -2.07, 24.84], [-6.79, -5.08, 25.26], [-5.48, -4.09, 25.37], [-2.86, -1.97, 26.45], [-1.54, -1.01, 26.57], [-5.38, -4.04, 26.99], [-4.09, -1.37, 27.34], [-6.47, 1.92, 27.25], [-7.05, -5.34, 27.39], [-9.75, -7.21, 6.92], [-11.12, -5.77, 6.75], [-8.77, -8.94, 6.76], [-2.64, 2.13, 7.21], [-8.19, -6.06, 7.57], [-5.23, 0.2, 7.5], [-2.56, 2.19, 8.79], [-9.96, -7.37, 8.94], [-5.11, 0.3, 9.17], [-3.82, 2.77, 9.6], [-2.38, 0.81, 9.6], [-8.43, -6.24, 9.89], [-4.12, 1.03, 10.96], [-8.78, -8.01, 11.31], [-10.22, -6.05, 11.31], [-7.47, -5.53, 11.58], [-2.65, 2.11, 12.07], [-10.09, -7.46, 12.09], [-7.33, -5.42, 13.19], [-4.41, 0.81, 13.21], [-9.95, -7.36, 13.7], [-1.51, 0.39, 13.99], [-3.97, 3.71, 13.99], [-2.96, 1.89, 14.29], [-8.94, -6.62, 15.39], [-3.27, 0.15, 15.7], [-4.71, 2.1, 15.7], [-1.96, 2.63, 15.99], [-7.49, -5.54, 16.48], [-4.58, 0.69, 16.5], [-10.56, -7.81, 17.6], [-9.25, -6.84, 17.62], [-4.44, 0.8, 18.11], [-3.12, 3.28, 18.4], [-1.68, 1.33, 18.4], [-7.8, -5.77, 18.7], [-3.43, 1.54, 19.81], [-8.11, -7.51, 20.11], [-9.55, -5.56, 20.11], [-5.18, 0.24, 20.4], [-1.98, 2.61, 20.89], [-9.41, -6.96, 20.91], [-5.04, 0.35, 22.01], [-3.74, 1.31, 22.03], [-9.28, -6.86, 22.53], [-0.83, 0.9, 22.82], [-3.29, 4.22, 22.82], [-2.3, 2.39, 23.09], [-8.28, -6.14, 24.18], [-2.59, 0.68, 24.53], [-4.05, 2.64, 24.54], [-9.99, -7.42, 24.87], [-5.2, 0.25, 25.23], [-3.9, 1.23, 25.3], [-9.94, -7.36, 26.48], [-8.62, -6.4, 26.68], [-3.77, 1.31, 26.9], [-11.22, -6.77, 27.26], [-9.68, -8.72, 27.35], [-5.48, 0.2, 27.39], [-8.14, -1.94, 6.92], [-5.61, -5.77, 6.75], [-7.16, -3.67, 6.76], [-9.76, -3.15, 7.21], [-6.58, -0.79, 7.57], [-12.36, -5.07, 7.5], [-9.68, -3.08, 8.79], [-8.35, -2.1, 8.94], [-12.23, -4.97, 9.17], [-7.05, -7.77, 9.6], [-9.5, -4.47, 9.6], [-6.82, -0.97, 9.89], [-11.25, -4.24, 10.96], [-7.16, -2.73, 11.31], [-8.61, -0.78, 11.31], [-5.86, -0.26, 11.58], [-9.78, -3.16, 12.07], [-8.47, -2.19, 12.09], [-5.72, -0.15, 13.19], [-11.54, -4.46, 13.21], [-8.34, -2.09, 13.7], [-8.64, -4.88, 13.99], [-7.19, -6.83, 13.99], [-10.09, -3.38, 14.29], [-7.33, -1.35, 15.39], [-10.4, -5.12, 15.7], [-7.94, -8.44, 15.7], [-9.08, -2.64, 15.99], [-5.88, -0.27, 16.48], [-11.7, -4.58, 16.5], [-8.94, -2.54, 17.6], [-7.64, -1.57, 17.62], [-11.56, -4.47, 18.11], [-6.35, -7.27, 18.4], [-8.8, -3.94, 18.4], [-6.19, -0.5, 18.7], [-10.56, -3.73, 19.81], [-6.5, -2.24, 20.11], [-7.94, -0.29, 20.11], [-12.31, -5.03, 20.4], [-9.1, -2.66, 20.89], [-7.8, -1.69, 20.91], [-12.17, -4.92, 22.01], [-10.86, -3.96, 22.03], [-7.67, -1.6, 22.54], [-7.95, -4.39, 22.83], [-6.52, -6.33, 22.82], [-9.42, -2.89, 23.1], [-6.66, -0.87, 24.19], [-9.69, -4.63, 24.57], [-7.24, -7.93, 24.58], [-8.37, -2.14, 24.9], [-12.33, -5.02, 25.25], [-11.0, -4.08, 25.34], [-8.22, -2.07, 26.51], [-6.91, -1.11, 26.66], [-10.89, -4.02, 26.95], [-9.47, -1.46, 27.36], [-7.97, -3.47, 27.32], [-12.57, -5.28, 27.39], [-6.76, -3.23, 38.05], [-5.46, -4.99, 35.31], [-7.37, -5.45, 31.46], [-4.5, -5.41, 29.76], [-9.82, -5.49, 38.05], [-8.51, -7.24, 35.31], [-10.54, -7.7, 32.44], [-8.77, -7.31, 29.58], [-6.34, -7.0, 38.05], [-8.93, -3.48, 35.31], [-10.77, -3.66, 32.52], [-9.81, -3.37, 29.07], [-4.13, 2.79, 38.05], [-2.83, 1.04, 35.31], [-5.05, 0.7, 31.34], [-2.79, 1.61, 29.08], [-9.39, -9.26, 38.05], [-11.99, -5.74, 35.31], [-1.91, -0.83, 32.56], [-12.17, -5.74, 30.82], [-7.19, 0.53, 38.05], [-5.88, -1.22, 35.31], [-7.73, -1.79, 32.35], [-5.98, -2.59, 29.01], [-3.71, -0.98, 38.05], [-2.4, -2.73, 35.31], [-4.39, -3.38, 32.43], [-2.53, -2.07, 29.5]], "relaxed_positions_A": [[-2.62, -1.94, 6.92], [-3.99, -0.5, 6.75], [-5.54, 1.6, 6.76], [-4.25, -3.15, 7.21], [-1.06, -0.79, 7.57], [-6.85, -5.07, 7.5], [-4.17, -3.08, 8.79], [-2.84, -2.1, 8.94], [-6.72, -4.97, 9.17], [-5.44, -2.5, 9.6], [-3.99, -4.47, 9.6], [-1.31, -0.97, 9.89], [-5.74, -4.24, 10.96], [-5.55, 2.54, 11.31], [-3.1, -0.78, 11.31], [-0.35, -0.26, 11.58], [-4.27, -3.16, 12.07], [-2.96, -2.19, 12.09], [-0.21, -0.15, 13.19], [-6.03, -4.46, 13.21], [-2.82, -2.09, 13.7], [-7.02, 0.39, 13.99], [-5.58, -1.56, 13.99], [-4.58, -3.38, 14.29], [-1.82, -1.35, 15.39], [-4.88, -5.12, 15.7], [-6.33, -3.17, 15.7], [-3.57, -2.64, 15.99], [-0.37, -0.27, 16.48], [-6.19, -4.58, 16.5], [-3.43, -2.54, 17.6], [-2.13, -1.57, 17.62], [-6.05, -4.47, 18.11], [-4.74, -1.99, 18.4], [-3.29, -3.94, 18.4], [-0.68, -0.5, 18.7], [-5.04, -3.73, 19.81], [-4.88, 3.03, 20.11], [-2.43, -0.29, 20.11], [-6.8, -5.03, 20.4], [-3.59, -2.66, 20.89], [-2.29, -1.69, 20.91], [-6.66, -4.92, 22.01], [-5.35, -3.96, 22.03], [-2.15, -1.59, 22.53], [-6.36, 0.89, 22.79], [-4.91, -1.07, 22.79], [-3.9, -2.89, 23.13], [-1.16, -0.81, 24.22], [-4.17, -4.63, 24.56], [-5.64, -2.69, 24.55], [-2.96, -2.08, 24.85], [-6.77, -5.08, 25.24], [-5.47, -4.1, 25.36], [-2.85, -1.95, 26.46], [-1.54, -0.96, 26.5], [-5.36, -4.02, 26.98], [-4.09, -1.38, 27.36], [-6.41, 1.96, 27.27], [-7.04, -5.35, 27.41], [-9.75, -7.21, 6.92], [-11.12, -5.77, 6.75], [-8.77, -8.94, 6.76], [-2.64, 2.13, 7.21], [-8.19, -6.06, 7.57], [-5.23, 0.2, 7.5], [-2.56, 2.19, 8.79], [-9.96, -7.37, 8.94], [-5.11, 0.3, 9.17], [-3.82, 2.77, 9.6], [-2.38, 0.81, 9.6], [-8.43, -6.24, 9.89], [-4.12, 1.03, 10.96], [-8.78, -8.01, 11.31], [-10.22, -6.05, 11.31], [-7.47, -5.53, 11.58], [-2.65, 2.11, 12.07], [-10.09, -7.46, 12.09], [-7.33, -5.42, 13.19], [-4.41, 0.81, 13.21], [-9.95, -7.36, 13.7], [-1.51, 0.39, 13.99], [-3.97, 3.71, 13.99], [-2.96, 1.89, 14.29], [-8.94, -6.62, 15.39], [-3.27, 0.15, 15.7], [-4.71, 2.1, 15.7], [-1.96, 2.63, 15.99], [-7.49, -5.54, 16.48], [-4.58, 0.69, 16.5], [-10.56, -7.81, 17.6], [-9.25, -6.84, 17.62], [-4.44, 0.8, 18.11], [-3.12, 3.28, 18.4], [-1.68, 1.33, 18.4], [-7.8, -5.77, 18.7], [-3.43, 1.54, 19.81], [-8.11, -7.51, 20.11], [-9.55, -5.56, 20.11], [-5.18, 0.24, 20.4], [-1.98, 2.61, 20.89], [-9.41, -6.96, 20.91], [-5.04, 0.35, 22.01], [-3.74, 1.31, 22.03], [-9.27, -6.86, 22.52], [-0.85, 0.89, 22.78], [-3.29, 4.21, 22.79], [-2.29, 2.4, 23.11], [-8.26, -6.13, 24.2], [-2.61, 0.69, 24.5], [-4.05, 2.65, 24.53], [-9.97, -7.45, 24.81], [-5.21, 0.27, 25.21], [-3.9, 1.23, 25.3], [-9.92, -7.34, 26.43], [-8.62, -6.35, 26.53], [-3.75, 1.28, 26.91], [-11.26, -6.8, 27.11], [-9.61, -8.67, 27.3], [-5.49, 0.19, 27.43], [-8.14, -1.94, 6.92], [-5.61, -5.77, 6.75], [-7.16, -3.67, 6.76], [-9.76, -3.15, 7.21], [-6.58, -0.79, 7.57], [-12.36, -5.07, 7.5], [-9.68, -3.08, 8.79], [-8.35, -2.1, 8.94], [-12.23, -4.97, 9.17], [-7.05, -7.77, 9.6], [-9.5, -4.47, 9.6], [-6.82, -0.97, 9.89], [-11.25, -4.24, 10.96], [-7.16, -2.73, 11.31], [-8.61, -0.78, 11.31], [-5.86, -0.26, 11.58], [-9.78, -3.16, 12.07], [-8.47, -2.19, 12.09], [-5.72, -0.15, 13.19], [-11.54, -4.46, 13.21], [-8.34, -2.09, 13.7], [-8.64, -4.88, 13.99], [-7.19, -6.83, 13.99], [-10.09, -3.38, 14.29], [-7.33, -1.35, 15.39], [-10.4, -5.12, 15.7], [-7.94, -8.44, 15.7], [-9.08, -2.64, 15.99], [-5.88, -0.27, 16.48], [-11.7, -4.58, 16.5], [-8.94, -2.54, 17.6], [-7.64, -1.57, 17.62], [-11.56, -4.47, 18.11], [-6.35, -7.27, 18.4], [-8.8, -3.94, 18.4], [-6.19, -0.5, 18.7], [-10.56, -3.73, 19.81], [-6.5, -2.24, 20.11], [-7.94, -0.29, 20.11], [-12.31, -5.03, 20.4], [-9.1, -2.66, 20.89], [-7.8, -1.69, 20.91], [-12.17, -4.92, 22.01], [-10.86, -3.96, 22.03], [-7.67, -1.6, 22.53], [-7.96, -4.38, 22.8], [-6.52, -6.34, 22.79], [-9.41, -2.89, 23.13], [-6.64, -0.87, 24.21], [-9.7, -4.63, 24.53], [-7.22, -7.93, 24.56], [-8.38, -2.17, 24.88], [-12.33, -5.0, 25.21], [-11.0, -4.08, 25.34], [-8.2, -2.07, 26.49], [-6.88, -1.12, 26.52], [-10.86, -4.03, 26.95], [-9.42, -1.45, 27.34], [-7.93, -3.46, 27.31], [-12.56, -5.27, 27.45], [-6.73, -3.38, 38.32], [-5.42, -5.13, 35.58], [-7.73, -5.31, 32.1], [-4.69, -5.41, 29.82], [-9.78, -5.64, 38.32], [-8.47, -7.39, 35.58], [-10.75, -7.78, 32.67], [-8.75, -7.33, 29.59], [-6.31, -7.15, 38.32], [-8.9, -3.63, 35.58], [-11.03, -3.55, 32.78], [-9.81, -3.42, 29.04], [-4.1, 2.64, 38.32], [-2.79, 0.89, 35.58], [-5.13, 0.52, 31.83], [-2.85, 1.89, 29.0], [-9.36, -9.41, 38.32], [-11.95, -5.89, 35.58], [-1.9, -0.91, 32.83], [-12.29, -5.54, 30.8], [-7.15, 0.38, 38.32], [-5.84, -1.37, 35.58], [-7.91, -1.85, 32.7], [-5.95, -2.58, 28.97], [-3.68, -1.12, 38.32], [-2.37, -2.87, 35.58], [-4.49, -3.2, 32.66], [-2.49, -2.11, 29.56]], "largest_force_eV_per_A": 0.101}, "notes_on_the_results": {"warnings": ["The joined cell has rearranged, moving an atom of La in La by 1.4 Å, and another search could end elsewhere.", "In the joined cell, through much of the slab of La, some distances between neighbours have changed by about 0.5 Å beyond any strain, so it may no longer have the structure that is named.", "Relaxation hadn't settled in the joined cell (0.10 eV/Å)."]}, "run_times": ["structure search with the learned potential PET-MAD and D3 (208 atoms): 766 s on 16 vCPUs (AMD EPYC).", "r²SCAN+rVV10 potentials and edges of a bulk crystal in our DFT code (12 atoms): 7 s on 16 vCPUs (AMD EPYC).", "HSE06 band edges of a bulk crystal in our DFT code (12 atoms): 29 s on 16 vCPUs (Intel Xeon).", "r²SCAN+rVV10 relaxation of a slab in our DFT code, 4 runs (28 to 208 atoms): 180 to 20,889 s each on 16 vCPUs (Intel Xeon).", "r²SCAN+rVV10 single point of a slab in our DFT code (208 atoms): 3,823 s on 60 vCPUs (Intel Xeon).", "r²SCAN+rVV10 relaxation of a slab in our DFT code (180 atoms): 383 s on 16 vCPUs (AMD EPYC).", "r²SCAN+rVV10 single point of a slab in our DFT code (180 atoms): 525 s on 16 vCPUs (AMD EPYC).", "r²SCAN+rVV10 single point of a slab in our DFT code (28 atoms): 159 s on 16 vCPUs (AMD EPYC)."]}